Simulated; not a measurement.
{"property": "cleavage with guests", "host": "Al", "host_structure": "fcc", "plane": "(1 1 1)", "guest": "Sc on Al sites", "coverage": "3.63 per nm², which is 1 in 4 of the plane's own cells", "series": ["The cleavage of fcc Al on (1 1 1), with guests on Al sites, 1 in 4 cells", "The cleavage of fcc Al on (1 1 1), with Sc on Al sites"], "definition": "The guests lie in an ordered sheet at the cut. The work of separation is the energy to part the crystal at a cut, per unit area, and so is the sum of the two new faces' energies. The rigid one moves the two sides apart with no atom relaxed, and the traction is its slope with the opening. The relaxed work's change for each guest is the guest's energy on the new face less that in the crystal, which is the segregation energy in Rice and Wang's theory of embrittlement. A negative one weakens the crystal. The number of guests is fixed, as in a fast fracture, and every cell is neutral. The relaxed work takes them from their lowest form in the crystal to their lowest on a face, and the rigid one parts the crystal as it has relaxed around them. The rigid values are those of one cut. The cut one layer further along, or one that leaves the guests on the other half, can be weaker. Other defects of the same atoms in the crystal, such as an interstitial guest beside a vacancy, weren't searched, and may be lower. The z axis is the plane's normal, so a slab's upper face is (1 1 1).", "method": "r²SCAN in VASP 6.6.1 (a patched build), on 28 sites that are 16.1 Å thick, in a cell of 5.64 × 5.64 Å at 60°, with about 12.5 Å of vacuum once they're apart. The learned potential PET-MAD ranked the plane's cuts, of which r²SCAN's lowest was taken, and searched the clean faces for a reconstruction in this cell. It then relaxed the guest from the faces' outermost Al sites, and from each sort of Al site in the crystal, in 22 relaxations. r²SCAN relaxed the lowest forms, and every value and structure here is DFT's. In the crystal the plane's lattice and the cell's lean were held, and its height relaxed on the coarser mesh, so the traction at no opening isn't quite zero. Moments were tried with the guest in the crystal and on a face. Proposed forms in which a layer peels off, or a whole dense plane of a clean face slides onto other sites, were left out, since in a metastable crystal they begin another phase. The slab's middle, with 4 of its atoms, was held as in the crystal. The rest was relaxed on 48 k-points, and the energy is on 121 k-points, with Methfessel–Paxton smearing of 0.4 eV and, where its faces differ, a dipole correction. A relaxation had that only if the slab has a gap and its two vacuum levels differ by over 1 eV. The closed cell has the same points in the plane, and its cut was opened by lengthening its third vector, with fewer points along that as it opens, which can move the curve's tail by up to 3% of the work. All values are from plane waves to 600 eV and the PAW datasets Al and Sc_sv_GW. Stresses were corrected for the basis's Pulay stress. The clean cells were run without spin. PBEsol, RPBE and r²SCAN+rVV10 repeated the key energies, and the traction at r²SCAN's peak, as single points on its structures, strained to their own lattices, but for r²SCAN+rVV10, which is on r²SCAN's. The other functionals had the starting moments of r²SCAN's magnetic states, and tried no others. Bader's charges are from critic2. Neighbours are listed out to 3.44 Å, or to 1.22 times the nearest one's distance if that is more, and gaps are those on the k-mesh. There is no spin–orbit coupling, zero-point motion or temperature.", "known_errors": "On the cases calculated so far, the main method missed its check against published measurements, most of them taken from abstracts or at second hand: against solutes' measured enthalpies of segregation to elements' surfaces, the sign was right in 63 of 69. The size was off by 85% (0.33 eV) at the median of 30, and typically 1.7 times the measured one, and the order was right in 87% of the pairs whose measurements differ by over 30%. In a few tests, a finer k-mesh, a thicker slab or single points in a second code, our DFT code, moved a guest's change in the relaxed work by about 0.01 eV, or under 1% of its cell's work. A harder search of 9 random cases moved none by over 0.01 eV. Those forms are included, but a face, or a guest on a site, may have a lower one too. The changes in the rigid work and the traction depend far more on the guest's form, and on how it lies to the cut: with N in AlN, two equally low forms give the first as 0.0 and −1.0 eV. ", "change_in_the_relaxed_work_eV_per_guest": {"r2SCAN": 0.06, "PBEsol": 0.18, "RPBE": 0.11, "r2SCAN+rVV10": 0.07}, "agreement_on_that_change": "The methods agree on the sign. They span 0.12 eV, or 114% of their mean size.", "change_in_the_relaxed_work_percent": {"r2SCAN": 1.9, "PBEsol": 5.2, "RPBE": 3.9, "r2SCAN+rVV10": 2.0}, "change_in_the_rigid_work_eV_per_guest": {"r2SCAN": 0.07, "PBEsol": 0.18, "RPBE": 0.11, "r2SCAN+rVV10": 0.08}, "change_in_the_peak_traction_percent": {"r2SCAN": -0.8, "PBEsol": 7.7, "RPBE": 4.1, "r2SCAN+rVV10": 0.0}, "agreement_on_the_traction's_change": "A method is within 1.5 percentage points of zero, so the sign is unsure. The methods span 8.5 percentage points, or 270% of their mean size.", "relaxed_work_of_separation_J_per_m2": {"with_guests": {"r2SCAN": 1.926, "PBEsol": 2.06, "RPBE": 1.574, "r2SCAN+rVV10": 2.25}, "clean": {"r2SCAN": 1.89, "PBEsol": 1.954, "RPBE": 1.514, "r2SCAN+rVV10": 2.2}}, "peak_traction_GPa": {"with_guests": {"r2SCAN": 13.5, "PBEsol": 13.1, "RPBE": 11.2, "r2SCAN+rVV10": 14.0}, "clean": {"r2SCAN": 13.6, "PBEsol": 12.1, "RPBE": 10.8, "r2SCAN+rVV10": 14.0}}, "cut": {"bonds_broken_in_the_cell": "12 Al–Al of 2.82 Å", "outermost_atoms": "4 Al on both faces", "gap_between_its_atomic_planes_ang": 2.3}, "perfect_crystal_r2SCAN": {"space_group": "Fm-3m (225)", "conventional_cell_to_which_the_indices_refer": {"a_ang": 3.988}, "atoms": [{"element": "Al", "neighbours_ang": "12 Al at 2.820", "bader_charge_e": 0.0}]}, "guest_in_the_crystal_r2SCAN": {"distance_from_the_cut's_middle_ang": 1.2, "neighbours_ang": "6 Al at 2.820, 6 Al at 2.898", "bader_charge_e": 1.22, "expansion_along_the_normal_on_the_coarser_mesh_ang": 0.16, "that_on_the_finer_mesh_estimated_from_its_remaining_stress_ang": 0.2, "starts_on_the_coarser_mesh": [{"start": "one of the search's", "ended": "as the one given"}], "structure": {"cell_ang": [[5.64, 0.0, 0.0], [2.82, 4.884, 0.0], [-2.82, -1.628, 16.278]], "atoms_ang": ["Al 1.410 0.814 1.192", "Al 2.817 1.626 3.520", "Al 4.230 2.442 5.815", "Al 5.641 3.257 8.128", "Al 7.050 4.070 10.422", "Al 8.451 4.879 12.725", "Al 2.811 3.261 1.227", "Al 4.230 4.074 3.520", "Al 5.641 4.884 5.824", "Al 7.050 5.698 8.128", "Al 8.457 6.514 10.432", "Al 9.870 7.337 12.725", "Al 11.280 8.141 15.115", "Al 4.230 0.804 1.227", "Al 5.643 1.626 3.520", "Al 7.050 2.443 5.824", "Al 8.459 3.257 8.128", "Al 9.870 4.067 10.432", "Al 11.289 4.879 12.725", "Al 12.690 5.699 15.115", "Al 5.649 3.261 1.227", "Al 7.050 4.070 3.530", "Al 8.459 4.884 5.824", "Al 9.870 5.699 8.138", "Al 11.283 6.514 10.432", "Al 12.690 7.327 12.760", "Al 14.100 8.141 15.115", "Sc 9.870 5.699 15.115"]}}, "guest_on_a_face_r2SCAN": {"face": "upper", "height_over_the_host's_outermost_atom_ang": 0.06, "neighbours_ang": "6 Al at 2.821, 3 Al at 2.932", "bader_charge_e": 1.28, "work_function_eV": {"upper_face": 3.85, "lower_face": 4.07}, "starts_on_the_coarser_mesh": [{"start": "one of the search's", "ended": "as the one given"}], "structure": {"cell_ang": [[5.64, 0.0, 0.0], [2.82, 4.884, 0.0], [0.0, 0.0, 26.3]], "atoms_ang": ["Al 1.408 0.814 6.217", "Al 2.820 1.629 8.533", "Al 4.228 2.442 10.837", "Al 5.638 3.256 13.158", "Al 7.048 4.070 15.482", "Al 8.457 4.884 17.759", "Al 2.821 3.255 6.206", "Al 4.228 4.069 8.533", "Al 5.636 4.886 10.839", "Al 7.048 5.699 13.158", "Al 8.459 6.512 15.464", "Al 9.868 7.328 17.759", "Al 11.287 8.136 20.132", "Al 4.228 0.817 6.206", "Al 5.637 1.629 8.533", "Al 7.048 2.440 10.839", "Al 8.458 3.256 13.158", "Al 9.868 4.072 15.464", "Al 11.280 4.884 17.759", "Al 12.688 5.708 20.132", "Al 5.636 3.255 6.206", "Al 7.048 4.070 8.531", "Al 8.461 4.886 10.839", "Al 9.868 5.699 13.158", "Al 11.277 6.512 15.464", "Al 12.688 7.327 17.782", "Al 14.090 8.136 20.132", "Sc 9.868 5.699 20.196"]}}, "clean_slab_r2SCAN": {"work_function_eV": 4.08, "largest_move_from_the_crystal's_sites_ang": 0.04}, "rigid_opening_with_guests_r2SCAN": {"columns": ["opening_ang", "energy_J_per_m2", "traction_GPa"], "rows": ["0 | 0.0 | -0.5", "0.25 | 0.148 | 10.6", "0.45 | 0.394 | 13.4", "0.51 | 0.475 | 13.5", "0.65 | 0.66 | 13.0", "0.9 | 0.957 | 10.8", "1.4 | 1.389 | 6.51", "2.2 | 1.728 | 2.59", "apart | 1.934 | –"]}, "rigid_opening_clean_r2SCAN": {"columns": ["opening_ang", "energy_J_per_m2", "traction_GPa"], "rows": ["0 | 0.0 | 0.33", "0.25 | 0.172 | 11.3", "0.45 | 0.427 | 13.6", "0.65 | 0.695 | 12.9", "0.9 | 0.986 | 10.3", "1.4 | 1.387 | 5.84", "2.2 | 1.692 | 2.41", "apart | 1.893 | –"]}, "run_times": ["r²SCAN relaxation of the crystal, in VASP (1 atoms): 97 s on 16 vCPUs (AMD EPYC).", "a search of cuts and their faces on the learned potential PET-MAD (7 atoms): 77 s on 16 vCPUs (AMD EPYC).", "r²SCAN relaxation of a slab, in VASP (7 atoms): 46 s on 16 vCPUs (AMD EPYC).", "r²SCAN relaxation of a slab, from a shake, in VASP (7 atoms): 198 s on 16 vCPUs (AMD EPYC).", "a search of faces in a wider cell on the learned potential PET-MAD (28 atoms): 206 s on 16 vCPUs (AMD EPYC).", "r²SCAN relaxation of a slab, in VASP, 2 runs (28 atoms): 111 to 572 s each on 32 vCPUs (AMD EPYC).", "r²SCAN relaxation of a slab, from a shake, in VASP (28 atoms): 769 s on 32 vCPUs (AMD EPYC).", "a search of a guest's sites on the learned potential PET-MAD (28 atoms): 71 s on 16 vCPUs (AMD EPYC).", "r²SCAN single point of the closed cell, in VASP, 3 runs (28 atoms): 97 to 358 s each on 32 vCPUs (AMD EPYC, Intel Xeon).", "r²SCAN single point of a slab, in VASP, 4 runs (28 atoms): 180 to 787 s each on 32 vCPUs (AMD EPYC).", "r²SCAN single point of a partly opened cut, in VASP, 13 runs (28 atoms): 197 to 469 s each on 32 vCPUs (AMD EPYC, Intel Xeon).", "PBEsol relaxation of the crystal, in VASP (1 atoms): 20 s on 16 vCPUs (AMD EPYC).", "PBEsol single point of the closed cell, in VASP, 2 runs (28 atoms): 141 to 165 s each on 32 vCPUs (AMD EPYC, Intel Xeon).", "PBEsol single point of a slab, in VASP, 4 runs (28 atoms): 73 to 143 s each on 32 vCPUs (AMD EPYC, Intel Xeon).", "PBEsol single point of a partly opened cut, in VASP, 2 runs (28 atoms): 100 to 118 s each on 32 vCPUs (AMD EPYC).", "RPBE relaxation of the crystal, in VASP (1 atoms): 23 s on 16 vCPUs (AMD EPYC).", "RPBE single point of the closed cell, in VASP, 2 runs (28 atoms): 101 to 205 s each on 32 vCPUs (AMD EPYC).", "RPBE single point of a slab, in VASP, 4 runs (28 atoms): 60 to 126 s each on 32 vCPUs (AMD EPYC).", "RPBE single point of a partly opened cut, in VASP, 2 runs (28 atoms): 137 to 211 s each on 32 vCPUs (AMD EPYC).", "r²SCAN+rVV10 single point of the closed cell, in VASP, 2 runs (28 atoms): 144 to 305 s each on 32 vCPUs (AMD EPYC, Intel Xeon).", "r²SCAN+rVV10 single point of a slab, in VASP, 4 runs (28 atoms): 183 to 433 s each on 32 vCPUs (AMD EPYC).", "r²SCAN+rVV10 single point of a partly opened cut, in VASP, 2 runs (28 atoms): 379 to 382 s each on 32 vCPUs (AMD EPYC, Intel Xeon).", "r²SCAN trial of moments, in VASP, 2 runs (28 atoms): 350 to 526 s each on 32 vCPUs (AMD EPYC, Intel Xeon).", "r²SCAN relaxation of the crystal with its guest, in VASP (28 atoms): 247 s on 32 vCPUs (AMD EPYC)."]}